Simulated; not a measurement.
{"material": "F-43m InSb(100) on P2₁/c ZrO₂(11-1)", "family": "junctions of semiconductors and insulators", "design": {"substrate": "ZrO2", "film": "InSb", "fit": 1}, "method": "One abrupt interface between two stoichiometric slabs in vacuum, at 0 K, with the film strained to the substrate. Indices are on the axes of each space group's standard setting. Each crystal was relaxed beforehand in r²SCAN+rVV10 in VASP. The learned potential PET-MAD ranked its faces and endings, and with D3 chose the arrangement, and but for magnetic metals and some other magnets set the film's thinning and inner displacements and each slab's far face, which DFT holds as they are. r²SCAN+rVV10 in our DFT code (PAW, 480 eV, dipole correction) relaxed up to 6 Å on each side of the interface, and the same atoms of each slab alone, for up to three pairs of endings. The values are those of the pair with the highest work of separation less the cost of its two cuts, which is the potential's. Band edges are those of the unstrained bulk crystals in HSE06, plus any spin–orbit shift, lined up by the atoms' potentials in each slab's middle, and followed to the interface along any field there. The spin–orbit shifts of InSb are HSE06's own, on that build. They're how far the whole zone's edges move, against the mean potential, when the coupling is turned on. The spin–orbit shifts of ZrO₂ are from r²SCAN in VASP. A bare slab's levels follow its field only until a band edge reaches the Fermi level, but the dipole follows it all the way, as the joined cell's levels do.", "check_against_measurements": {"summary": "The valence offsets were compared with published measurements on 103 pairs, whatever face was measured, and the conduction offsets on 40, many of them derived from measured gaps. They were 0.91 and 0.93 eV off (root mean square). Half of the valence offsets were within 0.38 eV, but 19 missed by over 1 eV, and the worst by 3.9 eV. Sorted afterwards, those with a face that is said to be made neutral by a partly filled plane, or with a warning of a field, did no better than predicting no change, and those with a gap of over 6 eV were about 1.2 eV off. The work and the dipole are unchecked. About a fifth of the library was added after this comparison: most of its magnets, ordered alloys and semimetals, every crystal of over 24 atoms, and those with Pr, Nd or a noble gas.", "properties": {"valence offset": {"bar": "missed, with a mean error in a change of 0.92 eV, against a bar of 0.35 and 1.76 for predicting no change", "least_change_taken_as_resolved": "0.95 eV"}, "conduction offset": {"bar": "missed, with a mean error in a change of 0.70 eV, against a bar of 0.35 and 1.42 for predicting no change", "least_change_taken_as_resolved": "0.95 eV"}}}, "known_limit": "Our DFT code often warns that a k-mesh, which is shifted off Γ, lacks the crystal's symmetry. For 107 bulk crystals with that warning, the HSE06 gaps were within 0.1 eV of VASP's. Its effect on the slabs is untested.", "warnings": ["Nothing tests how far the two crystals would react in time, or whether this interface could be grown. Other faces, endings or oxygen contents can give very different values."], "caution": "Some of these results are doubtful; see the notes after them.", "substrate": {"formula": "ZrO2", "space_group": "P2_1/c", "lattice_lengths_A": [5.141, 5.22, 5.318], "face": "(11-1)", "cells_in_the_ending": 1, "outer_planes_before_relaxing": "O, O₂ at 0.5 Å, Zr₂O at 1.0 Å, Zr₂O at 1.4 Å", "on_the_relaxed_bare_face": "each element's outermost atom lies at a depth of 0.0 Å for O and 0.9 Å for Zr", "hse06_gap_eV": 5.2, "r2scan_rvv10_gap_without_spin_orbit_coupling_eV": 4.13, "spin_orbit_coupling_included": true, "bare_ionisation_energy_eV": 7.84, "bare_electron_affinity_eV": 2.64}, "film": {"formula": "InSb", "space_group": "F-43m", "lattice_lengths_A": [6.528, 6.528, 6.528], "face": "(100)", "cells_in_the_ending": 2, "outer_planes_before_relaxing": "In, Sb₂ at 1.6 Å", "on_the_relaxed_bare_face": "each element's outermost atom lies at a depth of 0.0 Å for In and 0.1 Å for Sb", "note": "The lattice lengths are the unstrained crystal's, and the bare levels the strained film's.", "hse06_gap_eV": 0.06, "r2scan_rvv10_gap_without_spin_orbit_coupling_eV": 0.09, "spin_orbit_coupling_included": true, "bare_ionisation_energy_eV": 4.39, "bare_electron_affinity_eV": 4.33}, "fit": "4 cells of InSb(100) on 2 of ZrO₂(11-1), with [010] along [101], in 89.0 Å² and 200 atoms; the film is strained by +4.1% and +0.3% in the plane and −2.4% along its normal", "values": {"valence_offset_eV": 3.99, "conduction_offset_eV": -1.15, "work_of_separation_J_per_m2": 0.52, "shortest_distance_across_A": 2.25, "interface_dipole_eV": 0.57, "alignment": "straddling (type I), with the lower conduction edge in InSb and the higher valence edge in InSb"}, "standard_errors": {}, "definitions": {"valence_offset_eV": "The film's valence edge less the substrate's.", "conduction_offset_eV": "The film's conduction edge less the substrate's.", "work_of_separation_J_per_m2": "The energy to part the interface into two relaxed slabs, with the film still strained.", "shortest_distance_across_A": "The shortest distance between an atom of the substrate and one of the film.", "interface_dipole_eV": "How far joining raises the film's levels against the substrate's, from where a common vacuum level puts them."}, "search": ["the learned potential PET-MAD, with D3's dispersion, relaxed 32 placings of 2 pairs of endings, and has a work of separation of 0.56 J/m² for this one", "ZrO₂ ends, before relaxing and in one cell of its face, in O, O₂ at 0.5 Å, Zr₂O at 1.0 Å, Zr₂O at 1.4 Å", "InSb(100) is made neutral by a partly filled outer plane, and ends, before relaxing and in 2 cells of its face, in In, Sb₂ at 1.6 Å"], "other_endings": null, "bonding": "shortest distance across 2.25 Å (In–O, the film's atom first); contacts within 1.17 times their covalent radii and 0.7 Å of both atoms' shortest: In–O 3.4 per nm² at 2.25–2.34 Å, Sb–Zr 3.4 per nm² at 3.27–3.62 Å", "structure": {"cell_A": [[6.774, 0.0, 0.0], [-0.273, 13.133, 0.0], [0.0, 0.0, 53.76]], "symbols": "O O O Zr O Zr Zr O Zr O O O O O O Zr O Zr Zr O Zr O O O O O O Zr O Zr Zr O Zr O O O O O O Zr O Zr Zr O Zr O O O O O O Zr O Zr Zr O Zr O O O O O O Zr O Zr Zr O Zr O O O O O O Zr O Zr Zr O Zr O O O O O O Zr O Zr Zr O Zr O O O O O O Zr O Zr Zr O Zr O O O O O O Zr O Zr Zr O Zr O O O O O O Zr O Zr Zr O Zr O O O O O O Zr O Zr Zr O Zr O O O In Sb Sb In In Sb Sb In In Sb Sb In In Sb Sb In In Sb Sb In In Sb Sb In In Sb Sb In In Sb Sb In In Sb Sb In In Sb Sb In In Sb Sb In In Sb Sb In In Sb Sb In In Sb Sb In", "substrate_atoms": 144, "positions_from_the_learned_potential_A": [[4.4, 2.14, 6.98], [1.41, 1.27, 7.43], [6.15, 4.51, 7.52], [6.16, 2.23, 7.87], [6.01, 0.11, 7.91], [4.51, 5.89, 8.15], [1.16, 5.18, 8.43], [3.12, 4.3, 8.13], [3.01, 2.24, 8.41], [3.23, 0.07, 8.94], [1.01, 3.2, 9.13], [4.98, 2.36, 9.48], [4.26, 6.18, 10.12], [1.47, 5.46, 10.51], [2.77, 2.03, 10.7], [6.24, 6.39, 11.05], [6.05, 4.34, 11.2], [1.25, 3.4, 11.28], [4.73, 2.78, 11.47], [6.7, 1.85, 11.6], [2.96, 6.4, 11.74], [3.22, 4.19, 12.06], [4.5, 0.75, 12.25], [4.93, 6.53, 12.62], [1.03, 3.82, 13.31], [4.98, 3.03, 13.69], [2.74, 6.17, 13.88], [2.99, 3.96, 14.21], [2.79, 1.92, 14.36], [4.75, 1.02, 14.47], [1.48, 0.35, 14.63], [-0.09, 6.01, 14.74], [6.49, 3.98, 14.89], [-0.03, 1.76, 15.22], [4.5, 4.9, 15.41], [1.68, 4.11, 15.79], [4.55, 1.4, 16.47], [1.73, 0.62, 16.85], [6.26, 3.75, 17.04], [6.51, 1.54, 17.37], [2.79, 6.07, 17.53], [4.75, 5.17, 17.64], [1.48, 4.5, 17.8], [3.44, 3.6, 17.9], [3.24, 1.56, 18.06], [-0.03, 5.91, 18.39], [1.25, 2.48, 18.58], [5.2, 1.7, 18.96], [4.55, 5.55, 19.64], [1.71, 4.78, 20.03], [3.0, 1.32, 20.21], [6.5, 5.69, 20.52], [6.29, 3.67, 20.72], [1.5, 2.74, 20.75], [4.97, 2.09, 20.96], [0.15, 1.18, 21.03], [3.25, 5.69, 21.22], [3.46, 3.48, 21.56], [4.74, 0.05, 21.79], [5.2, 5.93, 22.15], [1.28, 3.07, 22.76], [5.18, 2.26, 23.12], [2.98, 5.4, 23.32], [3.22, 3.24, 23.78], [3.12, 1.2, 24.2], [5.05, 0.28, 23.9], [4.98, 6.18, 24.15], [0.23, 5.36, 24.2], [-0.02, 3.27, 24.25], [0.14, 1.06, 24.64], [4.81, 4.17, 24.74], [1.76, 3.47, 25.26], [0.88, 8.71, 6.98], [4.66, 7.84, 7.43], [2.62, 11.07, 7.52], [2.64, 8.8, 7.87], [2.48, 6.68, 7.91], [0.99, 12.46, 8.15], [4.41, 11.75, 8.43], [6.37, 10.86, 8.13], [6.26, 8.8, 8.41], [6.48, 6.64, 8.94], [4.26, 9.76, 9.13], [1.45, 8.93, 9.48], [0.74, 12.74, 10.12], [4.72, 12.02, 10.51], [6.02, 8.6, 10.7], [2.72, 12.96, 11.05], [2.53, 10.91, 11.2], [4.5, 9.97, 11.28], [1.21, 9.34, 11.47], [3.17, 8.42, 11.6], [6.21, 12.96, 11.74], [6.47, 10.76, 12.06], [0.97, 7.32, 12.25], [1.4, 13.1, 12.62], [4.28, 10.39, 13.31], [1.46, 9.6, 13.69], [5.99, 12.74, 13.88], [6.24, 10.52, 14.21], [6.04, 8.49, 14.36], [1.23, 7.58, 14.47], [4.73, 6.92, 14.63], [3.16, 12.58, 14.74], [2.96, 10.54, 14.89], [3.22, 8.33, 15.22], [0.97, 11.47, 15.41], [4.93, 10.68, 15.79], [1.03, 7.97, 16.47], [4.98, 7.18, 16.85], [2.74, 10.32, 17.04], [2.99, 8.1, 17.37], [6.04, 12.64, 17.53], [1.23, 11.73, 17.64], [4.73, 11.07, 17.8], [-0.09, 10.16, 17.9], [6.49, 8.13, 18.06], [3.22, 12.48, 18.39], [4.5, 9.05, 18.58], [1.68, 8.26, 18.96], [1.03, 12.12, 19.64], [4.96, 11.34, 20.03], [6.25, 7.89, 20.21], [2.98, 12.26, 20.52], [2.79, 10.24, 20.72], [4.74, 9.31, 20.8], [1.48, 8.68, 20.94], [3.42, 7.75, 21.06], [6.47, 12.28, 21.21], [-0.05, 10.05, 21.54], [1.25, 6.66, 21.77], [1.67, 12.51, 22.15], [4.55, 9.63, 22.86], [1.72, 8.95, 23.19], [6.22, 11.99, 23.32], [6.52, 9.8, 23.71], [6.4, 7.77, 24.12], [1.56, 6.9, 23.82], [1.43, 12.79, 24.1], [3.43, 11.87, 24.3], [3.36, 9.79, 24.51], [3.42, 7.55, 24.63], [1.17, 10.87, 24.91], [5.24, 9.93, 25.35], [0.74, 0.87, 46.75], [5.47, 5.53, 46.78], [2.65, 2.77, 46.77], [3.99, 7.43, 45.14], [0.66, 4.15, 45.13], [2.32, 5.8, 43.5], [5.79, 2.49, 43.5], [0.73, 0.86, 41.94], [4.05, 4.14, 41.94], [5.71, 5.78, 40.33], [2.39, 2.5, 40.33], [3.98, 7.43, 38.76], [0.66, 4.14, 38.76], [2.32, 5.78, 37.14], [5.78, 2.5, 37.14], [0.6, 7.43, 35.57], [4.05, 4.14, 35.57], [5.71, 5.78, 33.96], [2.39, 2.5, 33.96], [3.98, 7.43, 32.39], [0.66, 4.14, 32.39], [2.34, 5.78, 30.78], [5.82, 2.5, 30.86], [0.56, 7.4, 29.2], [4.16, 4.14, 29.25], [5.78, 5.73, 27.47], [2.9, 1.92, 27.97], [1.18, 3.93, 27.32], [0.61, 7.43, 46.75], [5.33, 12.1, 46.78], [2.51, 9.34, 46.77], [4.12, 0.86, 45.14], [0.53, 10.71, 45.13], [2.18, 12.36, 43.5], [5.65, 9.06, 43.5], [0.6, 7.43, 41.94], [3.91, 10.71, 41.94], [5.57, 12.35, 40.33], [2.25, 9.07, 40.33], [4.12, 0.86, 38.76], [0.53, 10.71, 38.76], [2.19, 12.35, 37.14], [5.64, 9.07, 37.14], [0.73, 0.86, 35.57], [3.91, 10.71, 35.57], [5.57, 12.35, 33.96], [2.25, 9.07, 33.96], [4.12, 0.86, 32.39], [0.53, 10.71, 32.39], [2.17, 12.33, 30.83], [5.59, 9.11, 30.73], [0.65, 0.78, 29.28], [3.81, 10.78, 29.08], [5.23, 12.75, 27.51], [2.23, 8.99, 27.5], [0.01, 10.57, 26.87]], "relaxed_positions_A": [[4.4, 2.14, 6.98], [1.41, 1.27, 7.43], [6.15, 4.51, 7.52], [6.16, 2.23, 7.87], [6.01, 0.11, 7.91], [4.51, 5.89, 8.15], [1.16, 5.18, 8.43], [3.12, 4.3, 8.13], [3.01, 2.24, 8.41], [3.23, 0.07, 8.94], [1.01, 3.2, 9.13], [4.98, 2.36, 9.48], [4.26, 6.18, 10.12], [1.47, 5.46, 10.51], [2.77, 2.03, 10.7], [6.24, 6.39, 11.05], [6.05, 4.34, 11.2], [1.25, 3.4, 11.28], [4.73, 2.78, 11.47], [6.7, 1.85, 11.6], [2.96, 6.4, 11.74], [3.22, 4.19, 12.06], [4.5, 0.75, 12.25], [4.93, 6.53, 12.62], [1.03, 3.82, 13.31], [4.98, 3.03, 13.69], [2.74, 6.17, 13.88], [2.99, 3.96, 14.21], [2.79, 1.92, 14.36], [4.75, 1.02, 14.47], [1.48, 0.35, 14.63], [-0.09, 6.01, 14.74], [6.49, 3.98, 14.89], [-0.03, 1.76, 15.22], [4.5, 4.9, 15.41], [1.68, 4.11, 15.79], [4.55, 1.4, 16.47], [1.73, 0.62, 16.85], [6.26, 3.75, 17.04], [6.51, 1.54, 17.37], [2.79, 6.07, 17.53], [4.75, 5.17, 17.64], [1.48, 4.5, 17.8], [3.44, 3.6, 17.9], [3.24, 1.56, 18.06], [-0.03, 5.91, 18.39], [1.25, 2.48, 18.58], [5.2, 1.7, 18.96], [4.55, 5.55, 19.64], [1.71, 4.78, 20.02], [3.0, 1.32, 20.2], [6.5, 5.69, 20.54], [6.29, 3.67, 20.7], [1.49, 2.74, 20.76], [4.97, 2.09, 20.98], [0.16, 1.17, 21.03], [3.25, 5.7, 21.23], [3.46, 3.48, 21.55], [4.75, 0.04, 21.78], [5.2, 5.92, 22.14], [1.27, 3.08, 22.75], [5.19, 2.26, 23.12], [2.98, 5.41, 23.32], [3.21, 3.25, 23.79], [3.11, 1.2, 24.14], [5.06, 0.29, 23.95], [4.98, 6.19, 24.17], [0.22, 5.36, 24.18], [-0.02, 3.28, 24.26], [0.15, 1.08, 24.64], [4.81, 4.17, 24.74], [1.76, 3.49, 25.23], [0.88, 8.71, 6.98], [4.66, 7.84, 7.43], [2.62, 11.07, 7.52], [2.64, 8.8, 7.87], [2.48, 6.68, 7.91], [0.99, 12.46, 8.15], [4.41, 11.75, 8.43], [6.37, 10.86, 8.13], [6.26, 8.8, 8.41], [6.48, 6.64, 8.94], [4.26, 9.76, 9.13], [1.45, 8.93, 9.48], [0.74, 12.74, 10.12], [4.72, 12.02, 10.51], [6.02, 8.6, 10.7], [2.72, 12.96, 11.05], [2.53, 10.91, 11.2], [4.5, 9.97, 11.28], [1.21, 9.34, 11.47], [3.17, 8.42, 11.6], [6.21, 12.96, 11.74], [6.47, 10.76, 12.06], [0.97, 7.32, 12.25], [1.4, 13.1, 12.62], [4.28, 10.39, 13.31], [1.46, 9.6, 13.69], [5.99, 12.74, 13.88], [6.24, 10.52, 14.21], [6.04, 8.49, 14.36], [1.23, 7.58, 14.47], [4.73, 6.92, 14.63], [3.16, 12.58, 14.74], [2.96, 10.54, 14.89], [3.22, 8.33, 15.22], [0.97, 11.47, 15.41], [4.93, 10.68, 15.79], [1.03, 7.97, 16.47], [4.98, 7.18, 16.85], [2.74, 10.32, 17.04], [2.99, 8.1, 17.37], [6.04, 12.64, 17.53], [1.23, 11.73, 17.64], [4.73, 11.07, 17.8], [-0.09, 10.16, 17.9], [6.49, 8.13, 18.06], [3.22, 12.48, 18.39], [4.5, 9.05, 18.58], [1.68, 8.26, 18.96], [1.03, 12.12, 19.64], [4.96, 11.34, 20.02], [6.26, 7.9, 20.21], [2.98, 12.26, 20.53], [2.79, 10.24, 20.71], [4.74, 9.31, 20.82], [1.47, 8.68, 20.96], [3.42, 7.75, 21.05], [6.46, 12.28, 21.22], [-0.06, 10.05, 21.54], [1.25, 6.66, 21.77], [1.66, 12.5, 22.14], [4.54, 9.64, 22.85], [1.72, 8.94, 23.18], [6.22, 12.01, 23.32], [6.5, 9.8, 23.73], [6.4, 7.77, 24.1], [1.55, 6.9, 23.84], [1.43, 12.79, 24.11], [3.43, 11.88, 24.31], [3.34, 9.8, 24.53], [3.43, 7.56, 24.61], [1.19, 10.86, 24.9], [5.23, 9.93, 25.35], [0.78, 0.84, 46.8], [5.51, 5.51, 46.83], [2.68, 2.75, 46.82], [4.02, 7.4, 45.19], [0.7, 4.12, 45.18], [2.35, 5.77, 43.55], [5.82, 2.46, 43.55], [0.77, 0.83, 41.99], [4.09, 4.12, 41.99], [5.74, 5.76, 40.38], [2.43, 2.48, 40.38], [4.02, 7.4, 38.81], [0.7, 4.12, 38.81], [2.36, 5.76, 37.2], [5.81, 2.48, 37.2], [0.63, 7.4, 35.62], [4.09, 4.12, 35.62], [5.74, 5.76, 34.01], [2.43, 2.48, 34.01], [4.02, 7.4, 32.44], [0.7, 4.12, 32.44], [2.37, 5.76, 30.81], [5.86, 2.47, 30.9], [0.58, 7.37, 29.25], [4.19, 4.11, 29.32], [5.76, 5.75, 27.48], [2.93, 1.98, 27.89], [1.18, 3.99, 27.35], [0.64, 7.41, 46.8], [5.37, 12.07, 46.83], [2.55, 9.31, 46.82], [4.16, 0.83, 45.19], [0.56, 10.69, 45.18], [2.21, 12.34, 43.55], [5.69, 9.03, 43.55], [0.63, 7.4, 41.99], [3.95, 10.68, 41.99], [5.61, 12.33, 40.38], [2.29, 9.04, 40.38], [4.15, 0.83, 38.81], [0.56, 10.68, 38.81], [2.22, 12.33, 37.2], [5.68, 9.04, 37.2], [0.77, 0.83, 35.62], [3.95, 10.68, 35.62], [5.61, 12.33, 34.01], [2.29, 9.04, 34.01], [4.15, 0.83, 32.44], [0.56, 10.68, 32.44], [2.19, 12.3, 30.85], [5.61, 9.11, 30.75], [0.73, 0.8, 29.29], [3.84, 10.78, 29.1], [5.27, 12.76, 27.48], [2.24, 8.94, 27.49], [0.04, 10.57, 26.92]], "largest_force_eV_per_A": 0.034}, "notes_on_the_results": {"warnings": ["InSb's bare levels, and so the dipole, are those of its partly filled plane, and may be far from a real surface's. So may the line-up, where the crystals hardly bond.", "Spin–orbit coupling may close or invert InSb's gap, so its edges may be out by a few tenths of an eV.", "The joined cell has rearranged, moving an atom of In in InSb by 1.4 Å, and another search could end elsewhere.", "Alone, the slab of InSb has rearranged, moving an atom of In by 1.4 Å, much as in the joined cell. Its bare levels are that slab's, and the work is measured against it.", "The comparison with measurements had no search of the whole zone, and took every spin–orbit shift from r²SCAN, so it doesn't test how the edges of InSb are found here."], "why_null": "Values of other_endings that aren't known to be sound are left out."}, "run_times": ["structure search with the learned potential PET-MAD and D3 (200 atoms): 298 s on 16 vCPUs (AMD EPYC).", "r²SCAN+rVV10 potentials and edges of a bulk crystal in our DFT code, 2 runs (2 to 12 atoms): 5 to 6 s each on 16 vCPUs (AMD EPYC).", "HSE06 band edges of a bulk crystal in our DFT code, 2 runs (2 to 12 atoms): 6 to 7 s each on 16 vCPUs (AMD EPYC).", "r²SCAN+rVV10 relaxation of a slab in our DFT code, 5 runs (56 to 200 atoms): 120 to 1,781 s each on 16 vCPUs (AMD EPYC).", "r²SCAN+rVV10 single point of a slab in our DFT code, 5 runs (56 to 200 atoms): 39 to 387 s each on 16 vCPUs (AMD EPYC).", "HSE06 band edges of ZrO₂, at listed points and over the zone, in our DFT code (12 atoms): 13 s on 16 vCPUs (AMD EPYC).", "HSE06 band edges of InSb, at listed points and over the zone, in our DFT code (2 atoms): 8 s on 16 vCPUs (AMD EPYC).", "HSE06 band edges of InSb over the zone, without and with spin–orbit coupling, each started from r²SCAN, in our DFT code (2 atoms): 74 s on 16 vCPUs (Intel Xeon)."]}